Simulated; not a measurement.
{"series": "Local modes of Cl_C–P_Si in 4H-SiC, by charge", "what_changes": "the charge", "about": "These values are gathered from the members' own records, and the series may have further members that aren't given here. A pair of members is compared in the methods that have both. The methods disagree on it if two put it in opposite orders, each by more than any stated margin, and it's otherwise too close to tell if one is within that margin. Signs are counted likewise. A percentage is null where the mean size is within the margin. Agreement between methods doesn't show that they're right.", "quantities": [{"quantity": "the harmonic wavenumber of the highest local vibrational mode of the defect's light atoms and their neighbours, in cm⁻¹", "methods_and_checks": ["Plane-wave PAW DFT in VASP, by finite displacements, in cells of 64 to 224 sites. Each method relaxes the defect itself, on one fixed lattice. A mode counts as local only outside the host's phonon bands, so a defect with none may still vibrate faster than one whose mode lies in a gap between them. Another method's value is for the mode that is highest in r²SCAN, though it may not be that method's own highest. It's r²SCAN's value times their ratio, which may be from a smaller cell or fewer k-points. A small v is a vacancy. For modes of heavier atoms, r²SCAN passed a check against 45 measured lines in semiconductors, with none in an oxide. It found no mode for one. Its harmonic values of the rest were 2.0% off on average and 9% at worst, and its changes between defects in one host were 8% off, with the right sign in 269 of the 270 that were over 3%. HSE06 was about 2% off, and PBEsol and RPBE 3 to 4% too low."], "members": [{"member": "0", "note": "In r²SCAN it lies in the gap between the host's phonon bands, from 627 to 740 cm⁻¹. It's mostly a motion of the atoms about the light ones.", "r²SCAN": 673.0, "HSE06": 682.0, "PBEsol": 666.0, "RPBE": 668.0}, {"member": "+1", "note": "In r²SCAN it lies in the gap between the host's phonon bands, from 627 to 740 cm⁻¹. It's mostly a motion of the atoms about the light ones.", "r²SCAN": 677.0, "HSE06": 684.0}, {"member": "+2", "note": "In r²SCAN it lies in the gap between the host's phonon bands, from 627 to 740 cm⁻¹. It's mostly a motion of the atoms about the light ones.", "r²SCAN": 702.0, "HSE06": 711.0, "PBEsol": 692.0, "RPBE": 697.0}], "agreement": {"margin": 10.0, "all methods": {"on_each_member's_sign": {"agree": 3, "disagree": 0}, "on_each_pair's_order": {"agree": 2, "disagree": 0, "too_close_to_tell": 1}}, "HSE06 against r²SCAN": {"on_each_member's_sign": {"agree": 3, "disagree": 0}, "on_each_pair's_order": {"agree": 2, "disagree": 0, "too_close_to_tell": 1}, "mean_difference": 8.33, "mean_absolute_difference_as_percent_of_the_mean_size": 1.2, "mean_absolute_difference_in_changes_between_members_as_percent_of_their_mean_size": 6.9}, "PBEsol against r²SCAN": {"on_each_member's_sign": {"agree": 2, "disagree": 0}, "on_each_pair's_order": {"agree": 1, "disagree": 0}, "mean_difference": -8.5, "mean_absolute_difference_as_percent_of_the_mean_size": 1.2, "mean_absolute_difference_in_changes_between_members_as_percent_of_their_mean_size": 10.3}, "RPBE against r²SCAN": {"on_each_member's_sign": {"agree": 2, "disagree": 0}, "on_each_pair's_order": {"agree": 1, "disagree": 0}, "mean_difference": -5.0, "mean_absolute_difference_as_percent_of_the_mean_size": 0.7, "mean_absolute_difference_in_changes_between_members_as_percent_of_their_mean_size": 0.0}}}]}